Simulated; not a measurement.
{"reaction": "Pt(CH3)2(CO) + CH3OH → PtH(CH3O)(CH3)2(CO)", "what": "Oxidative addition in the gas: the metal inserts into the O–H bond of CH3OH.", "about": "One reaction of two uncharged molecules in the gas. The first is a precursor for atomic layer or chemical vapour deposition, a fragment of one or the product of its earlier exchanges, and the other a co-reactant, etchant, by-product or radical that it may meet. Such reactions run where doses overlap, and are only analogues of those on a surface. The reaction was listed by rule, so the same pair may react faster in another way, and its molecules may never have been made. Each is taken as a monomer, though some, such as BH3 and many of Al's, dimerise. Formulas show which atoms are joined, and no multiple bonds.", "method": {"program": "PySCF 2.15.1, in Gaussian basis sets with density fitting. Elements beyond Kr have scalar-relativistic core potentials, and lighter ones no relativity.", "search": "The learned potential OrbMol-v2 searched each molecule's shapes, conformers and spins. It sought the path from random guesses with the bonds half made, and by drawing the free molecules together, and followed each saddle down on both sides. Isomers of one complex are taken to interconvert freely.", "structures": "The lowest few forms of each molecule and the lowest path's saddles were relaxed in ωB97X-D3(BJ), in def2-TZVP with def2-SVP on C and H. So were that path's intermediates, and the reactants' complex and the deepest one where the potential binds them by over 34 kJ/mol, in one whole spin. That functional also gave the harmonic vibrations (by finite differences), the dipoles, the Mayer bond orders and the Hirshfeld charges, whose free atoms are spherical, spin-restricted Hartree–Fock ones.", "energies": "Single points on those structures in def2-TZVPD, with no counterpoise correction. ωB97M-V is the main method, and each molecule has the spin that is lowest in it. Open shells are unrestricted, and so is a singlet saddle, pair's complex or molecule with a partly filled d shell, where ωB97X-D3(BJ) finds that lower. Those states were tested for stability only in that functional, from which the others start. The d⁰ molecules of Cr, Ru and Os were tested too, unless a doubt says otherwise, but are taken as open shells only where all four functionals prefer that by 8 kJ/mol or more, since exact exchange favours it. Other singlet molecules are restricted and untested. r²SCAN has no exact exchange, and usually puts barriers too low. Spin–orbit coupling is left out, but for the levels of free O, OH and halogen atoms, which are from separate first-order PBE0 runs in our DFT code.", "CCSD(T)": "On restricted Hartree–Fock orbitals with a frozen core, in def2-TZVPP, plus MP2's change on going to def2-QZVPP. It isn't extrapolated to a complete basis. Transition metals' outer s and p shells, and the d shells of Ga to Br and In to I, are correlated in these valence bases with no counterpoise correction, which overbinds their saddles and complexes (by up to 26 kJ/mol, or 39%, in a few tests in MP2).", "thermal_terms": "Ideal gases at 1 bar, of rigid rotors with unscaled harmonic vibrations, each in one conformer. The entropy of modes under about 100 cm⁻¹ is damped by Grimme's formula. All the methods share these terms.", "rates": "Transition-state theory from the free reactants over each saddle, with Eckart's tunnelling. That is in series with their meeting, as hard spheres 5 Å across, and with the products' parting, by detailed balance with such a meeting (or for a single product, with its falling apart at kT/h). They're forward rates, in the limit of high pressure, with any complex in a steady state. An error of 10 kJ/mol changes one eightfold at 300 °C. The shared entropies' error can be tenfold too, and isn't in the spread."}, "known_errors": ["Against measurements on small molecules, ωB97M-V missed three of our five marks. Its reaction enthalpies are off by 7 kJ/mol on average (8%) in 27 cases with no transition metal, which passed, and by 20 (24%) in 14 with one, which missed. Its 16 rates of abstraction are off threefold on average, which passed. Its 12 other rates are off twentyfold, and their changes between like cases by 106%, which missed. The worst are its only two of transition metals: Ti(NMe2)4 with NH3 is ten million times too slow, for no known reason, and Fe(CO)4 with H2, which changes spin, 20,000 times too fast. Its 20 activation energies are off by 7 kJ/mol (42%), which missed. In that order CCSD(T), which lacks that Ti case, is off by 6%, 16%, elevenfold, eightfold and 21%. Four more cases have no calculated rate. Nearly all the rates are of silanes and germanes, and none is of Mo, W, Ru, Rh or Ir, nor of an exchange between centres, a silylation, an addition to an oxo or a transfer of O.", "In 47 random cases with a rate, most of them small, a separate search from other random starts gave one over ten times higher in 1 (2%), by 300,000 times, and over ten times lower in 2.", "DFT refines only the potential's lowest saddle for a stage, unless that fails. "], "molecules": {"Pt(CH3)2(CO)": {"spin": "singlet", "charges_e": ["Pt +0.26"], "dipole_D": 0.63, "symmetry_number": 1}, "CH3OH": {"spin": "singlet", "reacting_bonds": ["O–H 0.96 Å, order 0.98"], "charges_e": ["O -0.26"], "dipole_D": 1.78, "symmetry_number": 1}, "PtH(CH3O)(CH3)2(CO)": {"spin": "singlet", "reacting_bonds": ["Pt–O 1.99 Å, order 0.69", "Pt–H 1.53 Å, order 0.84"], "charges_e": ["Pt +0.43"], "dipole_D": 2.14, "symmetry_number": 1}}, "the_parted_bond_in_the_product": "O–H 3.37 Å, order 0.06", "reaction_enthalpy_at_298_K_kJ_mol": {"ωB97M-V": 45.4, "PW6B95-D3(BJ)": 55.9, "PBE0-D3(BJ)": 49.7, "r²SCAN-D4": 29.4, "CCSD(T)": 34.3, "range": "26.5 kJ/mol, 62% of their mean size", "signs": "agree"}, "of_which_zero_point_kJ_mol": 2.9, "reaction_entropy_at_298_K_J_mol_K": -174.0, "ωB97M-V_reaction_free_energy_at_1_bar_kJ_mol": {"100 °C": 110.4, "200 °C": 127.7, "300 °C": 144.7, "400 °C": 161.6}, "paths": [{"whole_spin": "singlet", "tries": 192, "path": "The lowest found. A lower one may exist.", "stages": [{"saddle_between": "the reactants' complex and the product, by descents on the potential, whose saddle is like this one", "imaginary_mode_cm-1": "817i", "enthalpy_over_the_free_reactants_at_298_K_kJ_mol": {"ωB97M-V": 104.5, "PW6B95-D3(BJ)": 111.0, "PBE0-D3(BJ)": 102.2, "r²SCAN-D4": 77.6, "CCSD(T)": 93.5, "range": "33.4 kJ/mol, 34% of their mean size", "signs": "agree"}, "of_which_zero_point_kJ_mol": -5.0, "entropy_at_298_K_J_mol_K": -171.9, "parting": ["O–H 1.71 Å, order 0.20"], "forming": ["Pt–O 2.08 Å, order 0.52", "Pt–H 1.54 Å, order 0.81"], "charge_on_the_first_reactants_atoms_e": 0.21, "structure_Å": "Pt 0.00 0.00 0.00; C 1.56 0.15 -1.31; H 2.15 -0.77 -1.27; H 1.23 0.34 -2.34; H 2.19 1.00 -0.99; C -0.56 1.89 -0.62; H -0.08 2.60 0.08; H -0.20 2.12 -1.63; H -1.64 2.07 -0.58; C -1.58 -0.07 1.22; O -2.52 -0.07 1.85; C 0.14 -2.65 1.44; H 0.68 -3.61 1.55; H 0.16 -2.14 2.42; H -0.92 -2.90 1.22; O 0.75 -1.90 0.42; H -0.35 -1.30 -0.74"}], "lowest_complexes_found": [{"what": "the reactants' complex", "enthalpy_over_the_free_reactants_at_298_K_kJ_mol": {"ωB97M-V": -73.8, "PW6B95-D3(BJ)": -63.1, "PBE0-D3(BJ)": -67.5, "r²SCAN-D4": -72.6, "range": "10.7 kJ/mol, 15% of their mean size", "signs": "agree"}, "entropy_at_298_K_J_mol_K": -159.3, "parting": ["O–H 0.97 Å, order 0.95"], "forming": ["Pt–O 2.25 Å, order 0.21", "Pt–H 2.63 Å, order 0.00"], "charge_on_the_first_reactants_atoms_e": -0.17}]}], "rates": {"°C": [100, 200, 300, 400], "log10_rate_constant_cm3_per_molecule_and_s": {"ωB97M-V": [-29.8, -26.6, -24.4, -22.9], "PW6B95-D3(BJ)": [-30.7, -27.3, -25.0, -23.4], "PBE0-D3(BJ)": [-29.5, -26.3, -24.2, -22.7], "r²SCAN-D4": [-26.0, -23.6, -22.0, -20.8], "CCSD(T)": [-28.3, -25.4, -23.4, -22.0], "range": [4.7, 3.7, 3.0, 2.6]}, "ωB97M-V_log10_chance_per_collision": [-20.4, -17.3, -15.1, -13.6], "ωB97M-V_limited_at_300_°C_by": "a saddle", "ωB97M-V_tunnelling_factor_at_the_highest_saddle": [1.6, 1.3, 1.2, 1.1]}, "doubts": ["A single product has to lose its energy in collisions, so at a reactor's low pressure the rate can be far lower, or the product may fall apart in another way.", "Some of these results are doubtful; see the notes after them."], "notes_on_the_results": {"doubts": ["In ωB97X-D3(BJ) PtH(CH3O)(CH3)2(CO) has a singlet form at least 119 kJ/mol lower, in which a new C–H bond has formed, so it may not last.", "The product's values are for its lowest isomer, whose new ligands are 146° apart. The path may end in a higher isomer that has them side by side, and no way between the two was sought."]}, "run_times": ["search over shapes, conformers and spins, with the learned potential OrbMol-v2, 3 runs (6 to 17 atoms): 12 to 99 s each on 4 vCPUs (AMD EPYC).", "ωB97X-D3(BJ) relaxations and vibrations, and single points in four functionals, in PySCF, 2 runs (11 to 17 atoms): 239 to 1,329 s each on 8 vCPUs (Intel Xeon).", "ωB97X-D3(BJ) relaxations and vibrations, and single points in four functionals, in PySCF (6 atoms): 31 s on 4 vCPUs (AMD EPYC).", "search for a reaction's path, with the learned potential OrbMol-v2, 3 runs (17 atoms): 397 to 572 s each on 16 vCPUs (AMD EPYC).", "ωB97X-D3(BJ) saddle search and vibrations, and single points in four functionals, in PySCF (17 atoms): 750 s on 8 vCPUs (Intel Xeon).", "ωB97X-D3(BJ) relaxation of a complex, its vibrations, and single points in four functionals, in PySCF (17 atoms): 792 s on 8 vCPUs (Intel Xeon).", "CCSD(T) in a triple-zeta basis, and MP2 in that and a quadruple-zeta one, in PySCF, 2 runs (17 atoms): 2,618 to 2,975 s each on 32 vCPUs (AMD EPYC).", "CCSD(T) in a triple-zeta basis, and MP2 in that and a quadruple-zeta one, in PySCF (11 atoms): 671 s on 16 vCPUs (AMD EPYC).", "CCSD(T) in a triple-zeta basis, and MP2 in that and a quadruple-zeta one, in PySCF (6 atoms): 21 s on 4 vCPUs (AMD EPYC)."]}